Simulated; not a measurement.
{"series": "Adsorption of the compounds SiX4 on fluorinated rutile SnO₂(110), with 4.7 terminal F and 4.7 bridging F per nm², beyond DFT", "what_changes": "the ligands", "about": "These values are gathered from the members' own records, and the series may have further members that aren't given here. A pair of members is compared in the methods that have both. The methods disagree on it if two put it in opposite orders, each by more than any stated margin, and it's otherwise too close to tell if one is within that margin. Signs are counted likewise. A percentage is null where the mean size is within the margin. Agreement between methods doesn't show that they're right.", "quantities": [{"quantity": "adsorption energy, in eV", "methods_and_checks": ["Plane-wave PAW DFT, with one adsorbate in a periodic slab's cell. A learned potential proposed the poses, r²SCAN+rVV10 relaxed the best, and the other functionals took its lowest structure, which they relaxed again on metals and left as it was elsewhere, so another form may be lower in them. Each value is for the lowest structure found in which the adsorbate stays whole, counted from the clean slab and the free adsorbate, and is negative for binding. A member that reacted in every start, or in effect in its lowest structure, is missing. Reactions weren't searched for and no barrier was calculated, so a member with no remark on a lower product may be only metastable too. Members can also differ in their cell, as each one's coverage shows, and unlike surfaces in their slab's thickness and in how fully they're ended. The methods beyond DFT are single points on r²SCAN+rVV10's structures. The RPA takes the whole slab and PBEsol's orbitals, and rSE adds renormalised single excitations. A CCSD(T)-corrected value is RPA+rSE's on the slab, or failing that r²SCAN+rVV10's, plus CCSD(T)'s difference from it on a capped cluster."], "members": [{"member": "SiH4", "note": "0.8 per nm²; no bond to the surface; the search also met a lower product of a reaction, at -1.65 eV in r²SCAN+rVV10; that product may have a partly filled band, so its energy may depend more than usual on the coverage; in r²SCAN+rVV10 its class is unchecked against measurements; its own record has a doubt; in RPA+rSE its class is unchecked against measurements; a value beyond DFT has a doubt", "RPA+rSE": -0.22, "RPA": -0.09, "r²SCAN+rVV10": -0.22, "rev-vdW-DF2": -0.19, "RPBE-D3": -0.18, "HSE06-D3": -0.26, "ωB97M-V": -0.23}, {"member": "SiCl4", "note": "0.8 per nm²; no bond to the surface; the search also met a lower product of a reaction, at -1.22 eV in r²SCAN+rVV10; in r²SCAN+rVV10 its class is unchecked against measurements; in RPA+rSE its class is unchecked against measurements", "RPA+rSE": -0.42, "RPA": -0.29, "r²SCAN+rVV10": -0.45, "rev-vdW-DF2": -0.35, "RPBE-D3": -0.35, "HSE06-D3": -0.53, "ωB97M-V": -0.46}], "agreement": {"margin": 0.05, "all methods": {"on_each_member's_sign": {"agree": 2, "disagree": 0}, "on_each_pair's_order": {"agree": 1, "disagree": 0}}, "RPA against RPA+rSE": {"on_each_member's_sign": {"agree": 2, "disagree": 0}, "on_each_pair's_order": {"agree": 1, "disagree": 0}, "mean_difference": 0.13, "mean_absolute_difference_as_percent_of_the_mean_size": 40.6, "mean_absolute_difference_in_changes_between_members_as_percent_of_their_mean_size": 0.0}, "r²SCAN+rVV10 against RPA+rSE": {"on_each_member's_sign": {"agree": 2, "disagree": 0}, "on_each_pair's_order": {"agree": 1, "disagree": 0}, "mean_difference": -0.015, "mean_absolute_difference_as_percent_of_the_mean_size": 4.7, "mean_absolute_difference_in_changes_between_members_as_percent_of_their_mean_size": 15.0}, "rev-vdW-DF2 against RPA+rSE": {"on_each_member's_sign": {"agree": 2, "disagree": 0}, "on_each_pair's_order": {"agree": 1, "disagree": 0}, "mean_difference": 0.05, "mean_absolute_difference_as_percent_of_the_mean_size": 15.6, "mean_absolute_difference_in_changes_between_members_as_percent_of_their_mean_size": 20.0}, "RPBE-D3 against RPA+rSE": {"on_each_member's_sign": {"agree": 2, "disagree": 0}, "on_each_pair's_order": {"agree": 1, "disagree": 0}, "mean_difference": 0.055, "mean_absolute_difference_as_percent_of_the_mean_size": 17.2, "mean_absolute_difference_in_changes_between_members_as_percent_of_their_mean_size": 15.0}, "HSE06-D3 against RPA+rSE": {"on_each_member's_sign": {"agree": 2, "disagree": 0}, "on_each_pair's_order": {"agree": 1, "disagree": 0}, "mean_difference": -0.075, "mean_absolute_difference_as_percent_of_the_mean_size": 23.4, "mean_absolute_difference_in_changes_between_members_as_percent_of_their_mean_size": 35.0}, "ωB97M-V against RPA+rSE": {"on_each_member's_sign": {"agree": 2, "disagree": 0}, "on_each_pair's_order": {"agree": 1, "disagree": 0}, "mean_difference": -0.025, "mean_absolute_difference_as_percent_of_the_mean_size": 7.8, "mean_absolute_difference_in_changes_between_members_as_percent_of_their_mean_size": 15.0}}}]}